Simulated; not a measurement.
{"material": "amorphous Al₅₄Sc₂₃Si₂₃ oxide", "family": "silicate, aluminate and oxynitride glasses", "design": {"Al": 54, "Mg": 0, "Sr": 0, "La": 0, "Y": 0, "Sc": 23, "Ta": 0, "Ti": 0, "nitrogen": 0}, "nominal_atomic_percent": {"Al": 20.65, "Sc": 8.79, "Si": 8.79, "O": 61.76}, "method": "One small cell of this glass, which a learned potential quenched from the melt. r²SCAN in the DFT code relaxed the atoms without spin, in a cell whose volume the potential had set, and HSE06 was run on the result. A gap lies between a cell's highest filled and lowest empty levels at Γ, so tail and defect states count. The formation energy is from the elements' crystals and O₂ and N₂ molecules, with no correction. The quench is many orders of magnitude faster than any real melt's, and the glass has no hydrogen or pores, so a deposited film may be denser or lighter. This composition may crystallise or unmix when it is really melted.", "check_against_measurements": "None of these values has been checked against measurements.", "atoms_in_the_cell": {"Al": 16, "O": 50, "Sc": 8, "Si": 7}, "shows_crystalline_order": false, "formation_energy_ev_per_atom": -3.227, "r2scan_gap_ev": 4.429, "hse06_gap_ev": 5.605, "relaxation": {"converged": true, "steps": 7, "energy_change_ev": -0.085, "largest_force_left_ev_per_angstrom": 0.036}, "structure_from_the_learned_potential": {"cubic_cell_side_angstrom": 9.979, "positions_angstrom": {"Al": [[8.421, 4.226, 7.67], [5.002, 1.661, 9.401], [6.75, 6.074, 4.799], [2.163, 2.445, 0.049], [4.004, 6.801, 6.767], [0.467, 0.658, 1.436], [3.265, 8.962, 4.397], [9.932, 5.764, 0.158], [2.678, 9.107, 1.13], [0.911, 7.883, 5.986], [2.359, 6.69, 8.858], [4.904, 0.592, 2.236], [1.087, 0.987, 4.584], [0.137, 3.266, 2.537], [5.29, 9.752, 6.678], [2.122, 5.173, 1.629]], "O": [[0.963, 8.824, 1.68], [0.784, 1.272, 6.265], [0.505, 6.66, 4.717], [8.366, 3.156, 2.104], [9.447, 8.506, 6.78], [1.845, 5.192, 9.893], [9.091, 5.016, 6.303], [2.516, 2.135, 4.553], [4.886, 8.212, 7.403], [3.143, 6.369, 2.351], [8.783, 4.655, 9.356], [0.392, 5.347, 1.937], [7.323, 7.25, 5.904], [6.982, 9.817, 6.298], [8.77, 7.012, 0.944], [4.665, 0.94, 7.849], [6.484, 2.538, 9.632], [0.114, 0.346, 8.81], [3.775, 4.545, 4.043], [1.794, 2.269, 8.267], [0.448, 2.533, 0.761], [0.215, 3.971, 4.163], [1.534, 9.194, 4.776], [8.667, 0.283, 1.001], [4.837, 0.292, 0.504], [6.024, 4.518, 1.535], [3.856, 2.974, 9.788], [4.456, 3.184, 6.374], [2.259, 3.483, 2.226], [6.624, 4.258, 7.561], [5.87, 6.462, 9.884], [3.616, 7.26, 4.784], [9.046, 2.56, 7.921], [5.653, 6.453, 3.413], [0.574, 7.104, 9.094], [3.856, 5.772, 8.251], [6.587, 4.078, 4.837], [5.215, 5.736, 5.926], [4.541, 2.243, 2.884], [6.576, 8.525, 1.389], [2.229, 7.295, 7.035], [4.061, 0.11, 5.466], [3.663, 9.365, 2.71], [7.458, 8.416, 8.425], [3.223, 7.995, 9.87], [0.376, 1.431, 3.067], [2.199, 0.813, 0.806], [8.467, 8.8, 3.202], [6.609, 0.819, 2.676], [8.273, 5.852, 3.806]], "Sc": [[5.276, 4.609, 9.432], [5.379, 8.301, 9.458], [6.556, 3.205, 2.878], [9.245, 8.576, 9.351], [3.177, 1.783, 6.62], [6.861, 6.411, 1.594], [8.393, 2.642, 0.122], [9.78, 7.407, 2.749]], "Si": [[7.592, 9.59, 2.112], [7.797, 8.488, 6.782], [9.527, 5.283, 4.783], [5.675, 4.182, 6.221], [3.271, 3.089, 3.476], [0.362, 1.564, 7.799], [4.062, 6.13, 3.656]]}}, "structure_relaxed_by_dft": {"cubic_cell_side_angstrom": 9.979, "positions_angstrom": {"Al": [[8.42, 4.202, 7.661], [4.989, 1.659, 9.414], [6.749, 6.085, 4.801], [2.163, 2.495, 0.053], [4.01, 6.811, 6.802], [0.478, 0.674, 1.417], [3.266, 8.966, 4.393], [9.905, 5.75, 0.164], [2.694, 9.136, 1.104], [0.912, 7.876, 5.972], [2.354, 6.669, 8.866], [4.911, 0.591, 2.228], [1.079, 0.999, 4.582], [0.117, 3.281, 2.53], [5.303, 9.763, 6.685], [2.106, 5.166, 1.625]], "O": [[0.966, 8.838, 1.637], [0.806, 1.255, 6.273], [0.488, 6.655, 4.702], [8.351, 3.151, 2.089], [9.456, 8.512, 6.771], [1.839, 5.152, 9.89], [9.082, 5.027, 6.308], [2.528, 2.13, 4.552], [4.903, 8.221, 7.421], [3.146, 6.338, 2.347], [8.762, 4.63, 9.358], [0.379, 5.315, 1.926], [7.321, 7.269, 5.893], [6.993, 9.829, 6.31], [8.763, 7.004, 0.974], [4.649, 0.963, 7.843], [6.469, 2.535, 9.684], [0.138, 0.339, 8.82], [3.798, 4.529, 4.035], [1.805, 2.272, 8.266], [0.441, 2.545, 0.756], [0.189, 3.954, 4.17], [1.534, 9.198, 4.75], [8.66, 0.309, 0.994], [4.812, 0.278, 0.498], [5.994, 4.527, 1.557], [3.866, 2.989, 9.79], [4.431, 3.215, 6.376], [2.27, 3.486, 2.233], [6.615, 4.221, 7.554], [5.92, 6.443, 9.883], [3.592, 7.255, 4.781], [9.054, 2.541, 7.922], [5.644, 6.471, 3.424], [0.567, 7.075, 9.106], [3.87, 5.786, 8.282], [6.573, 4.084, 4.841], [5.22, 5.752, 5.951], [4.546, 2.244, 2.87], [6.568, 8.537, 1.369], [2.23, 7.294, 7.036], [4.068, 0.097, 5.473], [3.665, 9.372, 2.708], [7.49, 8.415, 8.425], [3.236, 7.983, 9.875], [0.372, 1.434, 3.06], [2.208, 0.847, 0.801], [8.469, 8.804, 3.178], [6.613, 0.816, 2.667], [8.257, 5.84, 3.793]], "Sc": [[5.309, 4.577, 9.482], [5.38, 8.263, 9.45], [6.555, 3.203, 2.873], [9.265, 8.576, 9.341], [3.182, 1.796, 6.634], [6.858, 6.433, 1.619], [8.387, 2.619, 0.121], [9.791, 7.441, 2.738]], "Si": [[7.593, 9.597, 2.087], [7.806, 8.497, 6.778], [9.51, 5.282, 4.776], [5.663, 4.194, 6.216], [3.281, 3.084, 3.47], [0.374, 1.56, 7.804], [4.06, 6.121, 3.661]]}}, "run_times": ["a learned potential's quench at 7 K/ps in LAMMPS, 4 melts to a run, 4 runs (400 atoms): 3,235 to 3,305 s each on 4 vCPUs (Intel Xeon).", "a learned potential's quench of 6 small cells in LAMMPS (81 atoms): 215 s on 4 vCPUs (Intel Xeon).", "r²SCAN relaxation, 6 runs (81 atoms): 21 to 32 s each on 16 vCPUs (AMD EPYC, Intel Xeon).", "r²SCAN single point, 6 runs (81 atoms): 5 to 10 s each on 16 vCPUs (AMD EPYC, Intel Xeon).", "HSE06 single point, 6 runs (81 atoms): 11 to 21 s each on 16 vCPUs (AMD EPYC, Intel Xeon)."]}